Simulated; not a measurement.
{"formula": "Y2Pd3AuSi4", "space_group": "P-4m2", "property": "Bader charges", "method": {"name": "r²SCAN, with Bader's analysis of the density", "program": "our DFT code", "known_error": "In our tests on over 100 crystals, our DFT code's and VASP's mean charges of an element differed by 0.01 e in the median, and by about 0.3 e at most, in perchlorates, where our DFT code's match a calculation with all the electrons."}, "notes": ["Sites are numbered by element in the order of the structure's list, and are given only where an element's atoms differ by 0.05 e or more.", "A Bader charge is not an oxidation state: in a salt it's usually smaller, and in an alloy it also counts how the atoms share the space.", "Our own script averages the atoms' charges, and gives any maximum of the density on a bond between two like atoms of a non-metal or metalloid to those atoms.", "Electrons between the atoms, as in an electride, count as an atom's unless the density has a maximum there.", "The values leave out spin–orbit coupling."], "caution": "The crystal's structure or ground state is in some doubt; see the notes after the results.", "structure": {"cell": {"a": 4.173, "c": 9.979}, "sites": [["Y", "2g", 0, 0.5, 0.2542], ["Pd", "1a", 0, 0, 0], ["Pd", "2g", 0, 0.5, 0.6218], ["Au", "1b", 0.5, 0.5, 0], ["Si", "1c", 0.5, 0.5, 0.5], ["Si", "1d", 0, 0, 0.5], ["Si", "2g", 0, 0.5, 0.8602]], "relaxed_in": "r²SCAN", "starting_structure": "a guess, made by putting other elements into a known structure and scaling its cell"}, "values": {"mean_charges_e": {"Y": 1.77, "Pd": -1.23, "Au": -1.12, "Si": 0.32}, "charges_of_unlike_sites_e": {"Pd1": -0.74, "Pd2": -1.48, "Si1": 0.41, "Si2": 0.41, "Si3": 0.23}, "mean_basin_volumes_Å3": {"Y": 15.4, "Pd": 20.6, "Au": 22.2, "Si": 14.8}}, "ground_state": {"method": "r²SCAN", "program": "our DFT code", "energy_above_hull_meV_per_atom": 45, "magnetic_order": "none"}, "notes_on_the_results": {"notes": ["The remaining notes are on the crystal's structure and ground state.", "The crystal lies 45 meV per atom above another structure of this formula, one built by analogy with a form of Eu₂Pd₃AuSi₄, in space group P-4m2 too but with its atoms arranged differently."]}, "run_times": {"this_property": ["Our DFT code, r²SCAN single point with Bader charges (10 atoms, 486 k-points): 40 s on 4 vCPUs (Intel Xeon)."]}}